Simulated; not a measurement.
{"formula": "Y3CTe", "space_group": "Cmcm", "property": "Bader charges", "method": {"name": "r²SCAN, with Bader's analysis of the density", "program": "our DFT code", "known_error": "In our tests on over 100 crystals, our DFT code's and VASP's mean charges of an element differed by 0.01 e in the median, and by about 0.3 e at most, in perchlorates, where our DFT code's match a calculation with all the electrons."}, "notes": ["A Bader charge is not an oxidation state: in a salt it's usually smaller, and in an alloy it also counts how the atoms share the space.", "Our own script averages the atoms' charges, and gives any maximum of the density on a bond between two like atoms of a non-metal or metalloid to those atoms.", "The values leave out spin–orbit coupling."], "caution": "Some of these results are doubtful; see the notes after them.", "values": {"mean_charges_e": null}, "structure": {"cell": {"a": 3.848, "b": 12.676, "c": 9.645}, "sites": [["Y", "4c", 0, 0.0513, 0.25], ["Y", "8f", 0, 0.378, 0.0473], ["C", "4a", 0, 0, 0], ["Te", "4c", 0, 0.7466, 0.25]], "relaxed_in": "r²SCAN", "starting_structure": "a guess, made by putting other elements into another crystal's structure, and relaxing or resizing it with learned potentials"}, "ground_state": {"method": "r²SCAN", "program": "our DFT code", "energy_above_hull_meV_per_atom": 0, "magnetic_order": "ferromagnetic", "kind_of_order_is_decided_in_this_method": false}, "notes_on_the_results": {"notes": ["A run for this analysis departs from the ground state's: a moment differs by 0.55 μB. So one of the two isn't converged, or they are in different states. For that reason its figures, which follow, don't count as the crystal's values.", "Bader charges, in e, as each element's mean: Y +1.47, C −2.42 and Te −1.73.", "The density has maxima away from the nuclei, whose 0.26 electrons per formula unit belong to no atom.", "The atoms' regions have mean volumes, in Å³, of: Y 17.9, C 21.6 and Te 39.9.", "The remaining notes are on the crystal's structure and ground state.", "The magnetic order is undecided, since a rougher run with opposed spins, which are slight within the atomic spheres, ended near or below parallel spins and wasn't followed up. DFT often gives a metal weak moments that the real one lacks, so this one's may not be real."]}, "run_times": {"this_property": ["Our DFT code, r²SCAN single point with Bader charges, 2 runs (10 atoms, 432 k-points, spin-polarised): 55 to 66 s each on 16 vCPUs (AMD EPYC)."]}}